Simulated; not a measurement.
{"title": "Ordered monolayers of R–SH (R = pentafluorophenyl) on bare anatase TiO₂(101)", "method": "Plane-wave PAW DFT in VASP 6.6.1, at 0 K with no vibrations. rev-vdW-DF2 relaxed the structures, and r²SCAN+rVV10, optB88-vdW and BEEF-vdW are single points on those. The three vdW-DFs use VASP's recommended PAW datasets at 500 eV, and r²SCAN+rVV10 harder ones at 600 eV. The single points have real-space projectors, a dipole correction and on a metal a finer mesh of k-points than the relaxations. Smearing is Gaussian, of 0.15 eV on a metal and otherwise 0.03, and energies are extrapolated to none. At each density, rigid molecules with extended chains were packed from random starts, the learned potential PET-MAD-S with D3 relaxed and varied the best of those, and DFT relaxed the lowest few. The free molecule is the lowest of up to four conformers, with its chain extended. A second search on the potential began from the lowest arrangements of the heads and their protons that it had found with ethyl tails.", "known_errors": "This kind of calculation missed our marks against measured monolayers, each of which was compared at its measured density, or else at the one with the lowest energy per molecule. For 33 layers the change of work function was off by 0.5 to 0.6 eV (69 to 87%, by the functional), mostly too negative, which is about as poor as guessing one value. Only 8 of those were measured from a clean face, and there rev-vdW-DF2 was off by 0.4 eV (56%). The tilts of 22 were off by 23° (109%), mostly too large. The thicknesses of 13 were off by 18%, and the densities of 18 by 19%, both mostly too small. The energies are unchecked. A second, harder search of 55 random layers found a packing over 0.1 eV lower for 3 of them, by up to 0.3 eV (16%). It moved their changes of work function, which depend strongly on the packing, by about 0.14 eV (12%) on average, and by up to 1.6 eV. Finer k-points moved 16 layers' energies by at most 0.02 eV (0.3% on average). The layer is a perfect crystal with at most three molecules in its cell, on a flat face. So small a cell can space the heads unevenly, which overstates a layer's crowding. A real layer has disordered chains, domains and pinholes, and may rebuild the face, as thiolates do on Cu, Ag and Au by binding adatoms. The search started from the stated form of the head, with acidic protons free to move, so another form may be lower. No barrier to forming the layer, or to its falling apart, was calculated. The energies leave out the entropy that a gas loses on binding, and any solvent, so they don't by themselves say which density forms. ", "face": {"name": "bare anatase TiO₂(101)", "made": "The slab was cut from the bulk crystal, with 4 corrugated layers, of which the lowest is held. Its back is bare and relaxed. It keeps the lattice constants of r²SCAN+rVV10, and was relaxed again in each layer's own cell."}, "molecule": {"formula": "C₆HF₅S", "smiles": "Sc1c(F)c(F)c(F)c(F)c1F", "R": "pentafluorophenyl"}, "equation": "R–SH → RS* + H*", "notation": "* marks what is on the face, and a negative energy is downhill from the clean face and the gas. The H* is on one of the face's anions. A tilt is from the face's normal, and the thickness runs from the clean face's highest atom to each molecule's highest, both other than H, and is averaged over the cell's molecules. The change of work function is that of the vacuum level over the face, against that under the slab. It leaves out band bending.", "layers": [{"molecules_per_nm²": 3.45, "area_per_molecule_Å²": 29.0, "molecules_in_the_cell": 2, "k_points": "2×2", "energy_of_the_equation_per_molecule_eV": {"rev-vdW-DF2": -0.94, "r²SCAN+rVV10": -1.2, "optB88-vdW": -1.21, "BEEF-vdW": -0.56}, "energy_per_area_in_rev-vdW-DF2_eV_per_nm²": -3.2, "change_of_work_function_eV": {"rev-vdW-DF2": 0.81, "r²SCAN+rVV10": 0.9, "optB88-vdW": 0.82, "BEEF-vdW": 0.91}, "tilt_of_each_tail_degrees": [57, 36], "thickness_Å": 6.0, "each_molecule's_bonds_to_the_face_Å": ["F–Ti 2.36, S–Ti 2.51", "S–Ti 2.44"], "packings_relaxed_with_the_potential": 348, "DFT's_other_packings_above_it_eV_per_molecule": [0.09, 0.12]}, {"molecules_per_nm²": 2.58, "area_per_molecule_Å²": 38.7, "molecules_in_the_cell": 1, "k_points": "3×3", "energy_of_the_equation_per_molecule_eV": {"rev-vdW-DF2": -1.05, "r²SCAN+rVV10": -1.34, "optB88-vdW": -1.33, "BEEF-vdW": -0.68}, "energy_per_area_in_rev-vdW-DF2_eV_per_nm²": -2.7, "change_of_work_function_eV": {"rev-vdW-DF2": 0.35, "r²SCAN+rVV10": 0.42, "optB88-vdW": 0.35, "BEEF-vdW": 0.42}, "tilt_of_each_tail_degrees": [63], "thickness_Å": 4.6, "each_molecule's_bonds_to_the_face_Å": ["S–Ti 2.45, F–Ti 2.52"], "packings_relaxed_with_the_potential": 172, "DFT's_other_packings_above_it_eV_per_molecule": [0.16]}, {"molecules_per_nm²": 2.07, "area_per_molecule_Å²": 48.4, "molecules_in_the_cell": 2, "k_points": "2×2", "energy_of_the_equation_per_molecule_eV": {"rev-vdW-DF2": -1.0, "r²SCAN+rVV10": -1.25, "optB88-vdW": -1.25, "BEEF-vdW": -0.68}, "energy_per_area_in_rev-vdW-DF2_eV_per_nm²": -2.1, "change_of_work_function_eV": {"rev-vdW-DF2": 0.39, "r²SCAN+rVV10": 0.45, "optB88-vdW": 0.39, "BEEF-vdW": 0.45}, "tilt_of_each_tail_degrees": [63, 62], "thickness_Å": 4.6, "each_molecule's_bonds_to_the_face_Å": ["S–Ti 2.45, F–Ti 2.64", "F–Ti 2.46, S–Ti 2.47"], "packings_relaxed_with_the_potential": 348, "DFT's_other_packings_above_it_eV_per_molecule": [0.0, 0.02]}], "between_the_densities": {"molecules_per_nm²_with_the_lowest_energy_per_molecule": {"rev-vdW-DF2": 2.58, "r²SCAN+rVV10": 2.58, "optB88-vdW": 2.58, "BEEF-vdW": 2.58}, "one_density_is_within_0.05_eV_of_the_lowest_in_every_method": true, "energy_of_each_added_molecule_eV": {"from 2.07 to 2.58 per nm²": {"rev-vdW-DF2": -1.2, "r²SCAN+rVV10": -1.7, "optB88-vdW": -1.6, "BEEF-vdW": -0.7}, "from 2.58 to 3.45 per nm²": {"rev-vdW-DF2": -0.6, "r²SCAN+rVV10": -0.8, "optB88-vdW": -0.9, "BEEF-vdW": -0.2}}, "note": "An added molecule's energy is a small difference between two layers, which magnifies their errors several times."}, "structure_of_one_layer": {"molecules_per_nm²": 3.45, "cell_Å": [[-5.663, -5.124, 0.0], [5.663, -5.124, 0.0], [0.0, 0.0, 36.0]], "atoms_Å": ["O 1.89 -3.60 1.00 held", "Ti 1.89 -2.00 1.88 held", "O -1.89 -6.62 1.66 held", "O -3.78 -5.16 2.40 held", "Ti 1.89 -4.78 2.41 held", "O 1.89 -2.95 3.38 held", "O -1.89 -5.21 4.49", "Ti 1.88 -3.47 5.32", "O -1.89 -8.17 5.40", "O -3.78 -6.68 5.98", "Ti -1.89 -6.31 6.08", "O 1.89 -4.49 6.89", "O -1.89 -6.69 8.05", "Ti 1.88 -4.90 8.82", "O 3.77 -4.50 8.94", "O 1.89 -3.01 9.52", "Ti -1.90 -7.78 9.69", "O -1.89 -5.93 10.42", "O -1.89 -8.13 11.62", "Ti -1.87 -6.30 12.31", "O -3.78 -5.91 12.48", "O 1.83 -4.47 13.20", "Ti 3.77 -4.09 13.30", "O -2.04 -7.38 14.01", "O -1.89 -3.60 1.00 held", "Ti -1.89 -2.00 1.88 held", "O -0.00 -1.50 1.66 held", "O 3.77 -5.16 2.40 held", "Ti -1.89 -4.78 2.41 held", "O -1.89 -2.95 3.38 held", "O -0.00 -0.08 4.48", "Ti -1.89 -3.47 5.32", "O -0.00 -3.05 5.40", "O 3.77 -6.68 5.98", "Ti -0.00 -1.17 6.04", "O -1.91 -4.49 6.89", "O 0.00 -1.56 8.01", "Ti -1.89 -4.90 8.81", "O -0.00 -4.50 8.91", "O -1.89 -3.01 9.54", "Ti -0.00 -2.61 9.57", "O -0.02 -0.82 10.40", "O 0.04 -3.03 11.52", "Ti -0.01 -1.18 12.39", "O 3.76 -5.87 12.50", "O -1.88 -4.43 13.00", "Ti -0.01 -3.94 13.08", "O -0.04 -2.29 13.88", "O -0.00 -8.72 1.00 held", "Ti -0.00 -7.13 1.88 held", "O 1.89 -6.62 1.66 held", "O -0.00 -5.16 2.40 held", "Ti -0.00 -9.90 2.41 held", "O -0.00 -8.08 3.38 held", "O 1.88 -5.21 4.49", "Ti -0.00 -8.58 5.33", "O 1.89 -8.17 5.39", "O -0.00 -6.68 5.99", "Ti 1.89 -6.31 6.08", "O 0.00 -9.61 6.89", "O 1.89 -6.69 8.07", "Ti -0.00 -10.00 8.84", "O -3.78 -4.49 8.96", "O -0.00 -8.14 9.55", "Ti 1.89 -7.77 9.70", "O 1.88 -5.91 10.45", "O 1.87 -8.10 11.64", "Ti 1.85 -6.28 12.35", "O -0.01 -5.99 12.52", "O 0.02 -9.55 13.13", "Ti -3.77 -4.11 13.26", "O 1.98 -7.40 14.03", "S -3.64 -5.12 15.55", "C -2.55 -4.13 16.51", "C -3.01 -3.49 17.68", "F -4.28 -3.70 18.10", "C -2.21 -2.66 18.46", "F -2.70 -2.09 19.57", "C -0.90 -2.39 18.06", "F -0.14 -1.53 18.76", "C -0.39 -3.04 16.94", "F 0.88 -2.82 16.56", "C -1.19 -3.92 16.23", "F -0.56 -4.67 15.26", "S 3.91 -5.13 15.51", "C 3.68 -4.03 16.85", "C 2.74 -4.35 17.84", "F 1.91 -5.40 17.65", "C 2.54 -3.57 18.97", "F 1.58 -3.89 19.86", "C 3.30 -2.41 19.14", "F 3.11 -1.62 20.21", "C 4.25 -2.06 18.18", "F 5.00 -0.95 18.36", "C 4.44 -2.87 17.06", "F 5.41 -2.51 16.18", "H 2.30 -7.00 14.87", "H -2.48 -6.89 14.76"]}, "run_times": ["rev-vdW-DF2 relaxation of a molecule in VASP, with the learned potential PET-MAD-S choosing the steps (13 atoms): 239 s on 32 vCPUs (AMD EPYC).", "single points of a molecule in VASP, in rev-vdW-DF2, optB88-vdW, BEEF-vdW (13 atoms): 351 s on 32 vCPUs (AMD EPYC).", "single points of a molecule in VASP, in r²SCAN+rVV10 (13 atoms): 213 s on 32 vCPUs (AMD EPYC).", "search over packings with the learned potential PET-MAD-S and D3, 12 runs (90 to 146 atoms): 460 to 1,440 s each on 32 vCPUs (AMD EPYC, Intel Xeon).", "rev-vdW-DF2 relaxation in VASP, with the learned potential PET-MAD-S choosing the steps, 14 runs (61 to 146 atoms): 445 to 3,117 s each on 32 vCPUs (AMD EPYC, Intel Xeon).", "single points in VASP, in rev-vdW-DF2, optB88-vdW, BEEF-vdW, 5 runs (61 to 146 atoms): 388 to 1,783 s each on 32 vCPUs (AMD EPYC, Intel Xeon).", "single points in VASP, in r²SCAN+rVV10, 6 runs (48 to 146 atoms): 974 to 2,370 s each on 32 vCPUs (AMD EPYC, Intel Xeon).", "single points in VASP, in rev-vdW-DF2, with spin, 3 runs (61 to 146 atoms): 514 to 2,160 s each on 32 vCPUs (AMD EPYC, Intel Xeon).", "search over packings with the learned potential PET-MAD-S and D3, 6 runs (57 to 61 atoms): 219 to 423 s each on 16 vCPUs (AMD EPYC, Intel Xeon).", "rev-vdW-DF2 relaxation in VASP, with the learned potential PET-MAD-S choosing the steps, 2 runs (48 atoms): 684 to 961 s each on 16 vCPUs (AMD EPYC).", "single points in VASP, in rev-vdW-DF2, optB88-vdW, BEEF-vdW (48 atoms): 740 s on 16 vCPUs (AMD EPYC)."]}